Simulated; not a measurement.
{"series": "Wet etching by water, helped by ethylenediamine, with 3 further water molecules: M(OH)₂ with two M′H₃ groups, one of which leaves", "what_changes": "the elements M and M′", "about": "These values are gathered from the members' own records, and the series may have further members that aren't given here. A pair of members is compared in the methods that have both. The methods disagree on it if two put it in opposite orders, each by more than any stated margin, and it's otherwise too close to tell if one is within that margin. Signs are counted likewise. A percentage is null where the mean size is within the margin. Agreement between methods doesn't show that they're right.", "quantities": [{"quantity": "the free-energy barrier at 25 °C, in kJ/mol, as the largest rise from the separate reactants, their complex or an intermediate", "methods_and_checks": ["Each cluster is a free molecule, whose name gives the bond that breaks after a dash, or as atoms 1 and 2 of its SMILES, and one step's rate isn't a film's etch rate. The functionals' values are def2-TZVPD single points by PySCF 2.15.1, in SMD water unless another continuum is named, on B3LYP-D4's structures, which a learned potential proposed, and with B3LYP-D4's vibrations. Any CCSD(T) is Psi4 1.11's DLPNO, with MP2's correction to the basis limit and ωB97M-V's solvation. The separate reactants are the cluster alone, and the etchant with its waters, each at 1 mol/L but for water, which is pure. Every method's barrier is along the path whose top is the lowest found by ωB97M-V, though it may start from a minimum beside that path, and every method's highest free energy is on that same path, which needn't be the lowest by the other methods. These calculations missed their check against measurements. ωB97M-V's barriers are 13 kJ/mol (17%) off on average for molecules in water, and order 49 of 53 clearly different pairs rightly, but its differences are about as far off as the measured ones are large. Against films' etch rates it's 27 kJ/mol (30%) off for Si, Ge and their compounds, and 44 (54%) too low for metals' oxides. It orders only 24 of 35 clear pairs of films rightly, and wrongly makes nitride faster than silica in dilute HF, and Ge slower than Si in H₂O₂.", "Water's own path also runs in such a bath, so a barrier above water's doesn't mean that this etchant slows the step."], "members": [{"member": "Si(SiH₃)(OH)₂–SiH₃", "note": "Associative.", "ωB97M-V": 52.5, "PBE0-D3(BJ)": 58.1, "r²SCAN-D4": 52.1, "LC-ωPBE-D3(BJ)": 57.5, "ωB97M-V in C-PCM": 52.7}, {"member": "Si(GeH₃)(OH)₂–GeH₃", "note": "Associative.", "ωB97M-V": 39.6, "PBE0-D3(BJ)": 43.7, "r²SCAN-D4": 39.0, "LC-ωPBE-D3(BJ)": 46.5, "ωB97M-V in C-PCM": 32.4}, {"member": "Ge(SiH₃)(OH)₂–SiH₃", "note": "Associative.", "ωB97M-V": 93.7, "PBE0-D3(BJ)": 89.7, "r²SCAN-D4": 90.9, "LC-ωPBE-D3(BJ)": 103.2, "ωB97M-V in C-PCM": 90.9}, {"member": "Ge(GeH₃)(OH)₂–GeH₃", "note": "Associative.", "ωB97M-V": 92.8, "PBE0-D3(BJ)": 83.2, "r²SCAN-D4": 74.1, "LC-ωPBE-D3(BJ)": 95.0, "ωB97M-V in C-PCM": 83.2}], "agreement": {"margin": 4.0, "all methods": {"on_each_member's_sign": {"agree": 4, "disagree": 0}, "on_each_pair's_order": {"agree": 5, "disagree": 0, "too_close_to_tell": 1}}, "PBE0-D3(BJ) against ωB97M-V": {"on_each_member's_sign": {"agree": 4, "disagree": 0}, "on_each_pair's_order": {"agree": 5, "disagree": 0, "too_close_to_tell": 1}, "mean_difference": -0.975, "mean_absolute_difference_as_percent_of_the_mean_size": 8.4, "mean_absolute_difference_in_changes_between_members_as_percent_of_their_mean_size": 26.5}, "r²SCAN-D4 against ωB97M-V": {"on_each_member's_sign": {"agree": 4, "disagree": 0}, "on_each_pair's_order": {"agree": 5, "disagree": 0, "too_close_to_tell": 1}, "mean_difference": -5.62, "mean_absolute_difference_as_percent_of_the_mean_size": 8.1, "mean_absolute_difference_in_changes_between_members_as_percent_of_their_mean_size": 28.2}, "LC-ωPBE-D3(BJ) against ωB97M-V": {"on_each_member's_sign": {"agree": 4, "disagree": 0}, "on_each_pair's_order": {"agree": 5, "disagree": 0, "too_close_to_tell": 1}, "mean_difference": 5.9, "mean_absolute_difference_as_percent_of_the_mean_size": 8.5, "mean_absolute_difference_in_changes_between_members_as_percent_of_their_mean_size": 11.7}, "ωB97M-V in C-PCM against ωB97M-V": {"on_each_member's_sign": {"agree": 4, "disagree": 0}, "on_each_pair's_order": {"agree": 5, "disagree": 0, "too_close_to_tell": 1}, "mean_difference": -4.85, "mean_absolute_difference_as_percent_of_the_mean_size": 7.1, "mean_absolute_difference_in_changes_between_members_as_percent_of_their_mean_size": 16.7}}}, {"quantity": "the path's highest free energy above the separate reactants at 25 °C, in kJ/mol", "methods_and_checks": ["Each cluster is a free molecule, whose name gives the bond that breaks after a dash, or as atoms 1 and 2 of its SMILES, and one step's rate isn't a film's etch rate. The functionals' values are def2-TZVPD single points by PySCF 2.15.1, in SMD water unless another continuum is named, on B3LYP-D4's structures, which a learned potential proposed, and with B3LYP-D4's vibrations. Any CCSD(T) is Psi4 1.11's DLPNO, with MP2's correction to the basis limit and ωB97M-V's solvation. The separate reactants are the cluster alone, and the etchant with its waters, each at 1 mol/L but for water, which is pure. Every method's barrier is along the path whose top is the lowest found by ωB97M-V, though it may start from a minimum beside that path, and every method's highest free energy is on that same path, which needn't be the lowest by the other methods. These calculations missed their check against measurements. ωB97M-V's barriers are 13 kJ/mol (17%) off on average for molecules in water, and order 49 of 53 clearly different pairs rightly, but its differences are about as far off as the measured ones are large. Against films' etch rates it's 27 kJ/mol (30%) off for Si, Ge and their compounds, and 44 (54%) too low for metals' oxides. It orders only 24 of 35 clear pairs of films rightly, and wrongly makes nitride faster than silica in dilute HF, and Ge slower than Si in H₂O₂.", "Water's own path also runs in such a bath, so a barrier above water's doesn't mean that this etchant slows the step."], "members": [{"member": "Si(SiH₃)(OH)₂–SiH₃", "ωB97M-V": 52.5, "PBE0-D3(BJ)": 50.3, "r²SCAN-D4": 41.1, "LC-ωPBE-D3(BJ)": 54.4, "ωB97M-V in C-PCM": 52.7}, {"member": "Si(GeH₃)(OH)₂–GeH₃", "ωB97M-V": 39.6, "PBE0-D3(BJ)": 35.5, "r²SCAN-D4": 28.0, "LC-ωPBE-D3(BJ)": 42.4, "ωB97M-V in C-PCM": 32.4}, {"member": "Ge(SiH₃)(OH)₂–SiH₃", "ωB97M-V": 93.7, "PBE0-D3(BJ)": 89.7, "r²SCAN-D4": 90.9, "LC-ωPBE-D3(BJ)": 103.2, "ωB97M-V in C-PCM": 90.9}, {"member": "Ge(GeH₃)(OH)₂–GeH₃", "ωB97M-V": 92.8, "PBE0-D3(BJ)": 83.2, "r²SCAN-D4": 74.1, "LC-ωPBE-D3(BJ)": 95.0, "ωB97M-V in C-PCM": 83.2}], "agreement": {"margin": 4.0, "all methods": {"on_each_member's_sign": {"agree": 4, "disagree": 0}, "on_each_pair's_order": {"agree": 5, "disagree": 0, "too_close_to_tell": 1}}, "PBE0-D3(BJ) against ωB97M-V": {"on_each_member's_sign": {"agree": 4, "disagree": 0}, "on_each_pair's_order": {"agree": 5, "disagree": 0, "too_close_to_tell": 1}, "mean_difference": -4.97, "mean_absolute_difference_as_percent_of_the_mean_size": 7.1, "mean_absolute_difference_in_changes_between_members_as_percent_of_their_mean_size": 11.0}, "r²SCAN-D4 against ωB97M-V": {"on_each_member's_sign": {"agree": 4, "disagree": 0}, "on_each_pair's_order": {"agree": 5, "disagree": 0, "too_close_to_tell": 1}, "mean_difference": -11.1, "mean_absolute_difference_as_percent_of_the_mean_size": 16.0, "mean_absolute_difference_in_changes_between_members_as_percent_of_their_mean_size": 23.6}, "LC-ωPBE-D3(BJ) against ωB97M-V": {"on_each_member's_sign": {"agree": 4, "disagree": 0}, "on_each_pair's_order": {"agree": 5, "disagree": 0, "too_close_to_tell": 1}, "mean_difference": 4.1, "mean_absolute_difference_as_percent_of_the_mean_size": 5.9, "mean_absolute_difference_in_changes_between_members_as_percent_of_their_mean_size": 11.5}, "ωB97M-V in C-PCM against ωB97M-V": {"on_each_member's_sign": {"agree": 4, "disagree": 0}, "on_each_pair's_order": {"agree": 5, "disagree": 0, "too_close_to_tell": 1}, "mean_difference": -4.85, "mean_absolute_difference_as_percent_of_the_mean_size": 7.1, "mean_absolute_difference_in_changes_between_members_as_percent_of_their_mean_size": 16.7}}}]}